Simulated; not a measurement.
{"series": "Wet etching by OH⁻, with 2 further water molecules: M(OH)₂(H₂O)–PH₂", "what_changes": "the element M", "about": "These values are gathered from the members' own records, and the series may have further members that aren't given here. A pair of members is compared in the methods that have both. The methods disagree on it if two put it in opposite orders, each by more than any stated margin, and it's otherwise too close to tell if one is within that margin. Signs are counted likewise. A percentage is null where the mean size is within the margin. Agreement between methods doesn't show that they're right.", "quantities": [{"quantity": "the free-energy barrier at 25 °C, in kJ/mol, as the largest rise from the separate reactants, their complex or an intermediate", "methods_and_checks": ["Each cluster is a free molecule, whose name gives the bond that breaks after a dash, or as atoms 1 and 2 of its SMILES, and one step's rate isn't a film's etch rate. The functionals' values are def2-TZVPD single points by PySCF 2.15.1, in SMD water unless another continuum is named, on B3LYP-D4's structures, which a learned potential proposed, and with B3LYP-D4's vibrations. Any CCSD(T) is Psi4 1.11's DLPNO, with MP2's correction to the basis limit and ωB97M-V's solvation. The separate reactants are the cluster alone, and the etchant with its waters, each at 1 mol/L but for water, which is pure. Every method's barrier is along the path whose top is the lowest found by ωB97M-V, though it may start from a minimum beside that path, and every method's highest free energy is on that same path, which needn't be the lowest by the other methods. These calculations missed their check against measurements. ωB97M-V's barriers are 13 kJ/mol (17%) off on average for molecules in water, and order 49 of 53 clearly different pairs rightly, but its differences are about as far off as the measured ones are large. Against films' etch rates it's 27 kJ/mol (30%) off for Si, Ge and their compounds, and 44 (54%) too low for metals' oxides. It orders only 24 of 35 clear pairs of films rightly, and wrongly makes nitride faster than silica in dilute HF, and Ge slower than Si in H₂O₂.", "A metal starts with at most four neighbours here, fewer than it has in many solids, and so may react far more easily than its film. Its levels include its uptake of water, which is taken to be fast, so they aren't like for like with a nonmetal's. It can take up only the case's own few waters, which it shares with any second metal, so it may still have too few.", "Water's own path also runs in such a bath, so a barrier above water's doesn't mean that this etchant slows the step."], "members": [{"member": "Ga(OH)₂(H₂O)–PH₂", "note": "Hydrolysis.", "ωB97M-V": 94.2, "PBE0-D3(BJ)": 96.1, "r²SCAN-D4": 93.1, "LC-ωPBE-D3(BJ)": 99.5, "CCSD(T)": 100.5, "ωB97M-V in C-PCM": 97.3}, {"member": "In(OH)₂(H₂O)–PH₂", "note": "Hydrolysis. Its record lists a doubt.", "ωB97M-V": 103.7, "PBE0-D3(BJ)": 113.4, "r²SCAN-D4": 100.5, "LC-ωPBE-D3(BJ)": 109.6, "CCSD(T)": 108.6, "ωB97M-V in C-PCM": 108.7}], "agreement": {"margin": 4.0, "all methods": {"on_each_member's_sign": {"agree": 2, "disagree": 0}, "on_each_pair's_order": {"agree": 1, "disagree": 0}}, "PBE0-D3(BJ) against ωB97M-V": {"on_each_member's_sign": {"agree": 2, "disagree": 0}, "on_each_pair's_order": {"agree": 1, "disagree": 0}, "mean_difference": 5.8, "mean_absolute_difference_as_percent_of_the_mean_size": 5.9, "mean_absolute_difference_in_changes_between_members_as_percent_of_their_mean_size": 82.1}, "r²SCAN-D4 against ωB97M-V": {"on_each_member's_sign": {"agree": 2, "disagree": 0}, "on_each_pair's_order": {"agree": 1, "disagree": 0}, "mean_difference": -2.15, "mean_absolute_difference_as_percent_of_the_mean_size": 2.2, "mean_absolute_difference_in_changes_between_members_as_percent_of_their_mean_size": 22.1}, "LC-ωPBE-D3(BJ) against ωB97M-V": {"on_each_member's_sign": {"agree": 2, "disagree": 0}, "on_each_pair's_order": {"agree": 1, "disagree": 0}, "mean_difference": 5.6, "mean_absolute_difference_as_percent_of_the_mean_size": 5.7, "mean_absolute_difference_in_changes_between_members_as_percent_of_their_mean_size": 6.3}, "CCSD(T) against ωB97M-V": {"on_each_member's_sign": {"agree": 2, "disagree": 0}, "on_each_pair's_order": {"agree": 1, "disagree": 0}, "mean_difference": 5.6, "mean_absolute_difference_as_percent_of_the_mean_size": 5.7, "mean_absolute_difference_in_changes_between_members_as_percent_of_their_mean_size": 14.7}, "ωB97M-V in C-PCM against ωB97M-V": {"on_each_member's_sign": {"agree": 2, "disagree": 0}, "on_each_pair's_order": {"agree": 1, "disagree": 0}, "mean_difference": 4.05, "mean_absolute_difference_as_percent_of_the_mean_size": 4.1, "mean_absolute_difference_in_changes_between_members_as_percent_of_their_mean_size": 20.0}}}, {"quantity": "the path's highest free energy above the separate reactants at 25 °C, in kJ/mol", "methods_and_checks": ["Each cluster is a free molecule, whose name gives the bond that breaks after a dash, or as atoms 1 and 2 of its SMILES, and one step's rate isn't a film's etch rate. The functionals' values are def2-TZVPD single points by PySCF 2.15.1, in SMD water unless another continuum is named, on B3LYP-D4's structures, which a learned potential proposed, and with B3LYP-D4's vibrations. Any CCSD(T) is Psi4 1.11's DLPNO, with MP2's correction to the basis limit and ωB97M-V's solvation. The separate reactants are the cluster alone, and the etchant with its waters, each at 1 mol/L but for water, which is pure. Every method's barrier is along the path whose top is the lowest found by ωB97M-V, though it may start from a minimum beside that path, and every method's highest free energy is on that same path, which needn't be the lowest by the other methods. These calculations missed their check against measurements. ωB97M-V's barriers are 13 kJ/mol (17%) off on average for molecules in water, and order 49 of 53 clearly different pairs rightly, but its differences are about as far off as the measured ones are large. Against films' etch rates it's 27 kJ/mol (30%) off for Si, Ge and their compounds, and 44 (54%) too low for metals' oxides. It orders only 24 of 35 clear pairs of films rightly, and wrongly makes nitride faster than silica in dilute HF, and Ge slower than Si in H₂O₂.", "A metal starts with at most four neighbours here, fewer than it has in many solids, and so may react far more easily than its film. Its levels include its uptake of water, which is taken to be fast, so they aren't like for like with a nonmetal's. It can take up only the case's own few waters, which it shares with any second metal, so it may still have too few.", "Water's own path also runs in such a bath, so a barrier above water's doesn't mean that this etchant slows the step."], "members": [{"member": "Ga(OH)₂(H₂O)–PH₂", "ωB97M-V": 31.4, "PBE0-D3(BJ)": 31.1, "r²SCAN-D4": 25.6, "LC-ωPBE-D3(BJ)": 39.5, "CCSD(T)": 35.2, "ωB97M-V in C-PCM": 10.3}, {"member": "In(OH)₂(H₂O)–PH₂", "ωB97M-V": 59.5, "PBE0-D3(BJ)": 66.5, "r²SCAN-D4": 51.7, "LC-ωPBE-D3(BJ)": 67.5, "CCSD(T)": 60.8, "ωB97M-V in C-PCM": 37.6}], "agreement": {"margin": 4.0, "all methods": {"on_each_member's_sign": {"agree": 2, "disagree": 0}, "on_each_pair's_order": {"agree": 1, "disagree": 0}}, "PBE0-D3(BJ) against ωB97M-V": {"on_each_member's_sign": {"agree": 2, "disagree": 0}, "on_each_pair's_order": {"agree": 1, "disagree": 0}, "mean_difference": 3.35, "mean_absolute_difference_as_percent_of_the_mean_size": 8.0, "mean_absolute_difference_in_changes_between_members_as_percent_of_their_mean_size": 26.0}, "r²SCAN-D4 against ωB97M-V": {"on_each_member's_sign": {"agree": 2, "disagree": 0}, "on_each_pair's_order": {"agree": 1, "disagree": 0}, "mean_difference": -6.8, "mean_absolute_difference_as_percent_of_the_mean_size": 15.0, "mean_absolute_difference_in_changes_between_members_as_percent_of_their_mean_size": 7.1}, "LC-ωPBE-D3(BJ) against ωB97M-V": {"on_each_member's_sign": {"agree": 2, "disagree": 0}, "on_each_pair's_order": {"agree": 1, "disagree": 0}, "mean_difference": 8.05, "mean_absolute_difference_as_percent_of_the_mean_size": 17.7, "mean_absolute_difference_in_changes_between_members_as_percent_of_their_mean_size": 0.4}, "CCSD(T) against ωB97M-V": {"on_each_member's_sign": {"agree": 2, "disagree": 0}, "on_each_pair's_order": {"agree": 1, "disagree": 0}, "mean_difference": 2.55, "mean_absolute_difference_as_percent_of_the_mean_size": 5.6, "mean_absolute_difference_in_changes_between_members_as_percent_of_their_mean_size": 8.9}, "ωB97M-V in C-PCM against ωB97M-V": {"on_each_member's_sign": {"agree": 2, "disagree": 0}, "on_each_pair's_order": {"agree": 1, "disagree": 0}, "mean_difference": -21.5, "mean_absolute_difference_as_percent_of_the_mean_size": 47.3, "mean_absolute_difference_in_changes_between_members_as_percent_of_their_mean_size": 2.8}}}]}